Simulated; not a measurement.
{"material": "P4mm PbTiO₃(100) on P-6m2 InSe(0001)", "family": "junctions of semiconductors and insulators", "design": {"substrate": "InSe P-6m2", "film": "PbTiO3", "fit": 1}, "method": "One abrupt interface between two stoichiometric slabs in vacuum, at 0 K, with the film strained to the substrate. Indices are on the axes of each space group's standard setting. Each crystal was relaxed beforehand in r²SCAN+rVV10 in VASP. The learned potential PET-MAD ranked its faces and endings, and with D3 chose the arrangement, and but for magnetic metals and some other magnets set the film's thinning and inner displacements and each slab's far face, which DFT holds as they are. r²SCAN+rVV10 in our DFT code (PAW, 480 eV, dipole correction) relaxed up to 6 Å on each side of the interface, and the same atoms of each slab alone, for up to three pairs of endings. The values are those of the pair with the highest work of separation less the cost of its two cuts, which is the potential's less what the bare slabs gain in DFT. Band edges are those of the unstrained bulk crystals in HSE06, plus any spin–orbit shift from r²SCAN in VASP, lined up by the atoms' potentials in each slab's middle, and followed to the interface along any field there.", "check_against_measurements": {"summary": "The valence offsets were compared with published measurements on 103 pairs, whatever face was measured, and the conduction offsets on 40, many of them derived from measured gaps. They were 0.91 and 0.93 eV off (root mean square). Half of the valence offsets were within 0.38 eV, but 19 missed by over 1 eV, and the worst by 3.9 eV. Sorted afterwards, those with a face that is said to be made neutral by a partly filled plane, or with a warning of a field, did no better than predicting no change, and those with a gap of over 6 eV were about 1.2 eV off. The work and the dipole are unchecked. About a fifth of the library was added after this comparison: most of its magnets, ordered alloys and semimetals, every crystal of over 24 atoms, and those with Pr, Nd or a noble gas.", "properties": {"valence offset": {"bar": "missed, with a mean error in a change of 0.92 eV, against a bar of 0.35 and 1.76 for predicting no change", "least_change_taken_as_resolved": "0.95 eV"}, "conduction offset": {"bar": "missed, with a mean error in a change of 0.70 eV, against a bar of 0.35 and 1.42 for predicting no change", "least_change_taken_as_resolved": "0.95 eV"}}}, "warnings": ["Nothing tests how far the two crystals would react in time, or whether this interface could be grown. Other faces, endings or oxygen contents can give very different values."], "substrate": {"formula": "InSe", "space_group": "P-6m2", "lattice_lengths_A": [4.026, 4.026, 16.891], "face": "(0001)", "cells_in_the_ending": 1, "outer_planes_before_relaxing": "Se, In at 1.3 Å", "on_the_relaxed_bare_face": "each element's outermost atom lies at a depth of 0.0 Å for Se and 1.3 Å for In", "hse06_gap_eV": 1.1, "r2scan_rvv10_gap_without_spin_orbit_coupling_eV": 0.79, "spin_orbit_coupling_included": true, "bare_ionisation_energy_eV": 5.66, "bare_electron_affinity_eV": 4.56}, "film": {"formula": "PbTiO3", "space_group": "P4mm", "lattice_lengths_A": [3.895, 3.895, 4.133], "face": "(100)", "cells_in_the_ending": 1, "outer_planes_before_relaxing": "TiO₂, PbO at 1.9 Å", "on_the_relaxed_bare_face": "each element's outermost atom lies at a depth of 0.0 Å for O, 0.2 Å for Ti and 1.5 Å for Pb", "note": "The lattice lengths are the unstrained crystal's, and the bare levels the strained film's.", "hse06_gap_eV": 2.86, "r2scan_rvv10_gap_without_spin_orbit_coupling_eV": 2.0, "spin_orbit_coupling_included": true, "bare_ionisation_energy_eV": 6.09, "bare_electron_affinity_eV": 3.23}, "fit": "5 cells of PbTiO₃(100) on 6 of InSe(0001), with [010] along [11-20], in 84.2 Å² and 221 atoms; the film is strained by +3.4% and +1.2% in the plane and −1.4% along its normal", "values": {"valence_offset_eV": -0.28, "conduction_offset_eV": 1.48, "work_of_separation_J_per_m2": 0.35, "shortest_distance_across_A": 2.96, "interface_dipole_eV": 0.15, "alignment": "straddling (type I), with the lower conduction edge in InSe and the higher valence edge in InSe"}, "standard_errors": {}, "definitions": {"valence_offset_eV": "The film's valence edge less the substrate's.", "conduction_offset_eV": "The film's conduction edge less the substrate's.", "work_of_separation_J_per_m2": "The energy to part the interface into two relaxed slabs, with the film still strained.", "shortest_distance_across_A": "The shortest distance between an atom of the substrate and one of the film.", "interface_dipole_eV": "How far joining raises the film's levels against the substrate's, from where a common vacuum level puts them."}, "search": ["the learned potential PET-MAD, with D3's dispersion, relaxed 32 placings of 2 pairs of endings, and has a work of separation of 0.40 J/m² for this one", "InSe ends, before relaxing and in one cell of its face, in Se, In at 1.3 Å", "PbTiO₃ ends, before relaxing and in one cell of its face, in TiO₂, PbO at 1.9 Å"], "other_endings": ["in the same DFT with PbTiO₃ ending in PbO, TiO₂ at 1.9 Å, which ranks 0.11 J/m² behind: valence offset +0.46 eV, conduction offset +2.22 eV, dipole +0.01 eV and work of separation 0.26 J/m², with a bare ionisation energy of 5.21 eV for PbTiO₃ and O–Se nearest across (its joined cell's furthest atom, of Pb, moved 0.26 Å)"], "bonding": "shortest distance across 2.96 Å (Ti–Se, the film's atom first); contacts within 1.17 times their covalent radii and 0.7 Å of both atoms' shortest: Ti–Se 3.6 per nm² at 2.96–3.28 Å", "structure": {"cell_A": [[4.026, 0.0, 0.0], [0.0, 20.92, 0.0], [0.0, 0.0, 64.0]], "symbols": "Se In In Se Se In In Se Se In In Se Se In In Se Se In In Se Se In In Se Se In In Se Se In In Se Se In In Se Se In In Se Se In In Se Se In In Se Se In In Se Se In In Se Se In In Se Se In In Se Se In In Se Se In In Se Se In In Se Se In In Se Se In In Se Se In In Se Se In In Se Se In In Se Pb O Ti O O Pb O Ti O O Pb O Ti O O Pb O Ti O O Pb O Ti O O Pb O Ti O O Pb O Ti O O Pb O Ti O O Pb O Ti O O Pb O Ti O O Pb O Ti O O Pb O Ti O O Pb O Ti O O Pb O Ti O O Pb O Ti O O Pb O Ti O O Pb O Ti O O Pb O Ti O O Pb O Ti O O Pb O Ti O O Pb O Ti O O Pb O Ti O O Pb O Ti O O Pb O Ti O O Pb O Ti O O", "substrate_atoms": 96, "positions_from_the_learned_potential_A": [[0.0, 0.01, 6.63], [0.0, 2.33, 7.9], [0.0, 2.32, 10.69], [0.0, 0.0, 11.95], [2.01, 1.16, 15.08], [0.0, 0.0, 16.34], [0.0, 0.0, 19.13], [2.01, 1.16, 20.4], [0.0, 0.0, 23.52], [0.0, 2.32, 24.79], [0.0, 2.32, 27.58], [0.0, 0.0, 28.84], [2.01, 1.16, 31.97], [0.0, 20.91, 33.22], [0.03, 20.87, 36.02], [2.05, 1.11, 37.31], [2.02, 3.49, 6.63], [2.02, 5.82, 7.9], [2.01, 5.81, 10.69], [2.01, 3.49, 11.95], [0.0, 4.65, 15.08], [2.01, 3.49, 16.34], [2.01, 3.49, 19.13], [0.0, 4.65, 20.4], [2.01, 3.49, 23.52], [2.01, 5.81, 24.79], [2.01, 5.81, 27.58], [2.01, 3.49, 28.84], [0.0, 4.65, 31.97], [2.01, 3.49, 33.24], [2.01, 3.44, 36.06], [4.01, 4.65, 37.3], [0.0, 6.98, 6.63], [0.0, 9.3, 7.9], [0.0, 9.3, 10.69], [0.0, 6.97, 11.95], [2.01, 8.14, 15.08], [0.0, 6.97, 16.34], [0.0, 6.97, 19.13], [2.01, 8.14, 20.4], [0.0, 6.97, 23.52], [0.0, 9.3, 24.79], [0.0, 9.3, 27.58], [0.0, 6.97, 28.84], [2.01, 8.14, 31.97], [0.0, 6.97, 33.22], [0.02, 7.0, 36.01], [2.04, 8.16, 37.28], [2.02, 10.47, 6.63], [2.02, 12.79, 7.9], [2.01, 12.78, 10.69], [2.01, 10.46, 11.95], [0.0, 11.62, 15.08], [2.01, 10.46, 16.34], [2.01, 10.46, 19.13], [0.0, 11.62, 20.4], [2.01, 10.46, 23.52], [2.01, 12.78, 24.79], [2.01, 12.78, 27.58], [2.01, 10.46, 28.84], [0.0, 11.62, 31.97], [2.01, 10.47, 33.24], [2.01, 10.51, 36.05], [4.02, 11.7, 37.31], [0.0, 13.95, 6.63], [0.0, 16.28, 7.9], [0.0, 16.27, 10.69], [0.0, 13.95, 11.95], [2.01, 15.11, 15.08], [0.0, 13.95, 16.34], [0.0, 13.95, 19.13], [2.01, 15.11, 20.4], [0.0, 13.95, 23.52], [0.0, 16.27, 24.79], [0.0, 16.27, 27.58], [0.0, 13.95, 28.84], [2.01, 15.11, 31.97], [4.03, 13.95, 33.22], [4.01, 13.99, 35.99], [2.0, 15.07, 37.29], [2.02, 17.44, 6.63], [2.02, 19.76, 7.9], [2.01, 19.76, 10.69], [2.01, 17.43, 11.95], [0.0, 18.6, 15.08], [2.01, 17.43, 16.34], [2.01, 17.43, 19.13], [0.0, 18.6, 20.4], [2.01, 17.43, 23.52], [2.01, 19.76, 24.79], [2.01, 19.76, 27.58], [2.01, 17.43, 28.84], [0.0, 18.6, 31.97], [2.01, 17.43, 33.21], [2.0, 17.33, 35.98], [4.02, 18.48, 37.23], [1.86, 11.49, 57.35], [3.86, 8.64, 57.37], [3.87, 9.05, 55.56], [3.85, 10.82, 55.54], [1.84, 8.69, 55.53], [1.85, 11.33, 53.56], [3.85, 8.65, 53.58], [3.86, 9.05, 51.68], [3.86, 10.79, 51.69], [1.85, 8.7, 51.68], [1.84, 11.34, 49.76], [3.86, 8.66, 49.76], [3.86, 9.05, 47.84], [3.86, 10.79, 47.84], [1.85, 8.7, 47.84], [1.84, 11.34, 45.92], [3.86, 8.66, 45.92], [3.87, 9.03, 44.06], [3.85, 10.77, 44.03], [1.82, 8.7, 44.03], [1.94, 11.12, 42.03], [3.8, 8.6, 42.17], [3.94, 8.9, 40.37], [3.81, 10.7, 40.3], [1.75, 8.74, 40.33], [1.86, 7.31, 57.35], [3.86, 4.45, 57.37], [3.87, 4.87, 55.56], [3.85, 6.63, 55.54], [1.84, 4.51, 55.53], [1.85, 7.15, 53.56], [3.85, 4.47, 53.58], [3.86, 4.86, 51.68], [3.86, 6.6, 51.69], [1.85, 4.52, 51.68], [1.84, 7.15, 49.76], [3.86, 4.48, 49.76], [3.86, 4.86, 47.84], [3.86, 6.6, 47.84], [1.85, 4.52, 47.84], [1.84, 7.15, 45.92], [3.86, 4.48, 45.92], [3.75, 4.83, 44.0], [3.83, 6.61, 44.04], [1.87, 4.58, 44.03], [1.82, 7.01, 42.14], [3.88, 4.67, 42.02], [3.74, 4.99, 40.19], [3.8, 6.75, 40.1], [1.89, 4.67, 40.09], [1.86, 3.13, 57.35], [3.86, 0.27, 57.37], [3.87, 0.68, 55.56], [3.85, 2.45, 55.54], [1.84, 0.32, 55.53], [1.85, 2.97, 53.56], [3.85, 0.29, 53.58], [3.86, 0.68, 51.68], [3.86, 2.42, 51.69], [1.85, 0.34, 51.68], [1.84, 2.97, 49.76], [3.86, 0.29, 49.76], [3.86, 0.68, 47.84], [3.86, 2.42, 47.84], [1.85, 0.34, 47.84], [1.84, 2.97, 45.92], [3.86, 0.29, 45.92], [3.79, 0.78, 44.07], [3.85, 2.52, 44.04], [1.85, 0.39, 44.07], [1.74, 2.9, 41.7], [3.89, 0.38, 42.21], [3.7, 0.62, 40.4], [3.86, 2.42, 40.24], [1.88, 0.46, 40.37], [1.86, 19.86, 57.35], [3.86, 17.01, 57.37], [3.87, 17.42, 55.56], [3.85, 19.19, 55.54], [1.84, 17.06, 55.53], [1.85, 19.7, 53.56], [3.85, 17.02, 53.58], [3.86, 17.42, 51.68], [3.86, 19.16, 51.69], [1.85, 17.07, 51.68], [1.84, 19.71, 49.76], [3.86, 17.03, 49.76], [3.86, 17.42, 47.84], [3.86, 19.16, 47.84], [1.85, 17.07, 47.84], [1.84, 19.71, 45.92], [3.86, 17.03, 45.92], [3.75, 17.31, 43.95], [3.87, 19.1, 43.96], [1.91, 17.09, 43.98], [1.73, 19.63, 42.25], [3.92, 17.16, 41.92], [3.81, 17.7, 40.19], [3.88, 19.44, 40.23], [1.95, 17.27, 39.97], [1.86, 15.68, 57.35], [3.86, 12.82, 57.37], [3.87, 13.23, 55.56], [3.85, 15.0, 55.54], [1.84, 12.88, 55.53], [1.85, 15.52, 53.56], [3.85, 12.84, 53.58], [3.86, 13.23, 51.68], [3.86, 14.97, 51.69], [1.85, 12.89, 51.68], [1.84, 15.52, 49.76], [3.86, 12.84, 49.76], [3.86, 13.23, 47.84], [3.86, 14.97, 47.84], [1.85, 12.89, 47.84], [1.84, 15.52, 45.92], [3.86, 12.84, 45.92], [3.8, 13.27, 44.0], [3.87, 15.01, 43.96], [1.88, 12.91, 44.05], [1.89, 15.33, 41.42], [3.86, 12.8, 42.11], [3.99, 12.89, 40.27], [3.88, 14.68, 40.08], [1.82, 12.74, 40.19]], "relaxed_positions_A": [[0.0, 0.01, 6.63], [0.0, 2.33, 7.9], [0.0, 2.32, 10.69], [0.0, 0.0, 11.95], [2.01, 1.16, 15.08], [0.0, 0.0, 16.34], [0.0, 0.0, 19.13], [2.01, 1.16, 20.4], [0.0, 0.0, 23.52], [0.0, 2.32, 24.79], [0.0, 2.32, 27.58], [0.0, 0.0, 28.84], [2.01, 1.16, 31.97], [0.0, 20.91, 33.22], [0.01, 20.88, 36.01], [2.02, 1.13, 37.29], [2.02, 3.49, 6.63], [2.02, 5.82, 7.9], [2.01, 5.81, 10.69], [2.01, 3.49, 11.95], [0.0, 4.65, 15.08], [2.01, 3.49, 16.34], [2.01, 3.49, 19.13], [0.0, 4.65, 20.4], [2.01, 3.49, 23.52], [2.01, 5.81, 24.79], [2.01, 5.81, 27.58], [2.01, 3.49, 28.84], [0.0, 4.65, 31.97], [2.01, 3.49, 33.24], [2.01, 3.45, 36.05], [4.02, 4.65, 37.28], [0.0, 6.98, 6.63], [0.0, 9.3, 7.9], [0.0, 9.3, 10.69], [0.0, 6.97, 11.95], [2.01, 8.14, 15.08], [0.0, 6.97, 16.34], [0.0, 6.97, 19.13], [2.01, 8.14, 20.4], [0.0, 6.97, 23.52], [0.0, 9.3, 24.79], [0.0, 9.3, 27.58], [0.0, 6.97, 28.84], [2.01, 8.14, 31.97], [0.0, 6.97, 33.23], [0.01, 6.99, 36.01], [2.03, 8.15, 37.27], [2.02, 10.47, 6.63], [2.02, 12.79, 7.9], [2.01, 12.78, 10.69], [2.01, 10.46, 11.95], [0.0, 11.62, 15.08], [2.01, 10.46, 16.34], [2.01, 10.46, 19.13], [0.0, 11.62, 20.4], [2.01, 10.46, 23.52], [2.01, 12.78, 24.79], [2.01, 12.78, 27.58], [2.01, 10.46, 28.84], [0.0, 11.62, 31.97], [2.01, 10.47, 33.24], [2.01, 10.5, 36.04], [4.02, 11.67, 37.29], [0.0, 13.95, 6.63], [0.0, 16.28, 7.9], [0.0, 16.27, 10.69], [0.0, 13.95, 11.95], [2.01, 15.11, 15.08], [0.0, 13.95, 16.34], [0.0, 13.95, 19.13], [2.01, 15.11, 20.4], [0.0, 13.95, 23.52], [0.0, 16.27, 24.79], [0.0, 16.27, 27.58], [0.0, 13.95, 28.84], [2.01, 15.11, 31.97], [4.03, 13.95, 33.23], [4.02, 13.98, 36.0], [2.0, 15.08, 37.31], [2.02, 17.44, 6.63], [2.02, 19.76, 7.9], [2.01, 19.76, 10.69], [2.01, 17.43, 11.95], [0.0, 18.6, 15.08], [2.01, 17.43, 16.34], [2.01, 17.43, 19.13], [0.0, 18.6, 20.4], [2.01, 17.43, 23.52], [2.01, 19.76, 24.79], [2.01, 19.76, 27.58], [2.01, 17.43, 28.84], [0.0, 18.6, 31.97], [2.01, 17.43, 33.22], [2.01, 17.34, 35.99], [4.02, 18.51, 37.22], [1.86, 11.51, 57.36], [3.85, 8.66, 57.39], [3.86, 9.07, 55.57], [3.84, 10.84, 55.55], [1.84, 8.71, 55.54], [1.85, 11.35, 53.57], [3.85, 8.67, 53.59], [3.85, 9.07, 51.69], [3.85, 10.81, 51.7], [1.84, 8.72, 51.7], [1.84, 11.36, 49.77], [3.85, 8.68, 49.77], [3.85, 9.07, 47.85], [3.85, 10.81, 47.85], [1.84, 8.72, 47.85], [1.84, 11.36, 45.93], [3.85, 8.68, 45.93], [3.87, 9.05, 44.07], [3.84, 10.79, 44.02], [1.81, 8.72, 44.03], [1.94, 11.15, 42.02], [3.79, 8.63, 42.16], [3.94, 8.94, 40.38], [3.79, 10.73, 40.3], [1.74, 8.78, 40.32], [1.86, 7.33, 57.36], [3.85, 4.47, 57.39], [3.86, 4.88, 55.57], [3.84, 6.65, 55.55], [1.84, 4.53, 55.54], [1.85, 7.17, 53.57], [3.85, 4.49, 53.59], [3.85, 4.88, 51.69], [3.85, 6.62, 51.7], [1.84, 4.54, 51.7], [1.84, 7.17, 49.77], [3.85, 4.49, 49.77], [3.85, 4.88, 47.85], [3.85, 6.62, 47.85], [1.84, 4.54, 47.85], [1.84, 7.17, 45.93], [3.85, 4.49, 45.93], [3.74, 4.84, 44.02], [3.83, 6.62, 44.02], [1.87, 4.6, 44.02], [1.81, 7.03, 42.17], [3.88, 4.67, 42.0], [3.74, 5.02, 40.2], [3.79, 6.77, 40.08], [1.89, 4.65, 40.06], [1.86, 3.14, 57.36], [3.85, 0.29, 57.39], [3.86, 0.7, 55.57], [3.84, 2.47, 55.55], [1.84, 0.34, 55.54], [1.85, 2.98, 53.57], [3.85, 0.3, 53.59], [3.85, 0.7, 51.69], [3.85, 2.44, 51.7], [1.84, 0.35, 51.7], [1.84, 2.99, 49.77], [3.85, 0.31, 49.77], [3.85, 0.7, 47.85], [3.85, 2.44, 47.85], [1.84, 0.35, 47.85], [1.84, 2.99, 45.93], [3.85, 0.31, 45.93], [3.81, 0.79, 44.08], [3.85, 2.53, 44.03], [1.85, 0.4, 44.06], [1.74, 2.89, 41.68], [3.88, 0.37, 42.21], [3.71, 0.58, 40.41], [3.87, 2.37, 40.21], [1.88, 0.42, 40.35], [1.86, 19.88, 57.36], [3.85, 17.02, 57.39], [3.86, 17.44, 55.57], [3.84, 19.2, 55.55], [1.84, 17.08, 55.54], [1.85, 19.72, 53.57], [3.85, 17.04, 53.59], [3.85, 17.43, 51.69], [3.85, 19.17, 51.7], [1.84, 17.09, 51.7], [1.84, 19.72, 49.77], [3.85, 17.05, 49.77], [3.85, 17.43, 47.85], [3.85, 19.17, 47.85], [1.84, 17.09, 47.85], [1.84, 19.72, 45.93], [3.85, 17.05, 45.93], [3.76, 17.32, 44.0], [3.87, 19.11, 43.97], [1.91, 17.1, 43.98], [1.75, 19.62, 42.27], [3.92, 17.14, 41.95], [3.82, 17.64, 40.22], [3.89, 19.38, 40.24], [1.96, 17.23, 39.99], [1.86, 15.7, 57.36], [3.85, 12.84, 57.39], [3.86, 13.25, 55.57], [3.84, 15.02, 55.55], [1.84, 12.89, 55.54], [1.85, 15.54, 53.57], [3.85, 12.86, 53.59], [3.85, 13.25, 51.69], [3.85, 14.99, 51.7], [1.84, 12.91, 51.7], [1.84, 15.54, 49.77], [3.85, 12.86, 49.77], [3.85, 13.25, 47.85], [3.85, 14.99, 47.85], [1.84, 12.91, 47.85], [1.84, 15.54, 45.93], [3.85, 12.86, 45.93], [3.95, 13.28, 44.03], [3.9, 15.04, 43.98], [1.82, 12.94, 44.04], [1.9, 15.36, 41.55], [3.83, 12.84, 42.11], [3.97, 12.97, 40.29], [3.87, 14.76, 40.12], [1.8, 12.79, 40.18]], "largest_force_eV_per_A": 0.05}, "run_times": ["structure search with the learned potential PET-MAD and D3 (221 atoms): 827 s on 16 vCPUs (AMD EPYC).", "r²SCAN+rVV10 potentials and edges of a bulk crystal in our DFT code, 2 runs (5 to 8 atoms): 4 to 7 s each on 16 vCPUs (AMD EPYC).", "HSE06 band edges of a bulk crystal in our DFT code, 2 runs (5 to 8 atoms): 10 s each on 16 vCPUs (AMD EPYC).", "r²SCAN+rVV10 relaxation of a slab in our DFT code, 4 runs (96 to 221 atoms): 127 to 2,805 s each on 16 vCPUs (AMD EPYC, Intel Xeon).", "r²SCAN+rVV10 single point of a slab in our DFT code, 2 runs (221 atoms): 277 to 373 s each on 60 vCPUs (AMD EPYC, Intel Xeon).", "r²SCAN+rVV10 single point of a slab in our DFT code, 3 runs (96 to 125 atoms): 98 to 198 s each on 16 vCPUs (AMD EPYC).", "r²SCAN+rVV10 relaxation of a slab in our DFT code (221 atoms): 703 s on 60 vCPUs (Intel Xeon)."]}